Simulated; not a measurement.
{"formula": "Sr6TiRu2O12", "space_group": "C2/m", "property": "effective masses", "method": {"name": "r²SCAN without spin–orbit coupling or phonons, as the bare bands' conductivity masses, averaged over each edge's carriers at 300 K", "program": "The DFT code and BoltzTraP2 26.3.1", "known_error": "We have no test on magnets or on bands as narrow as its holes', whose masses depend strongly on the functional, and whose real carriers often hop as small polarons."}, "notes": ["A carrier's mass is the harmonic mean over directions.", "The distance to the next band is the least at one k-point, among the states within 0.1 eV of the edge.", "The masses are averaged over magnetic domains.", "The moments are held in their order, which a real crystal may have lost at 300 K. Another order, even of nearly the same energy, can halve or double a heavy mass.", "Values are capped at 50 mₑ. A heavier mass is only rough, and the interpolation's noise can make it far too light.", "The calculated cell is nearly 12 copies of a smaller one. That folds the bands, so the next band can be the same one, brought from another wavevector.", "The remaining notes are on the crystal's structure and ground state.", "r²SCAN can choose the wrong magnetic order, or give one to a crystal that really has none."], "caution": "Some of these results are doubtful; see the notes after them.", "structure": {"cell": {"a": 16.484, "b": 5.491, "c": 6.904, "beta": 113.44}, "sites": [["Sr", "4i", 0.1177, 0, 0.707], ["Sr", "4i", 0.2154, 0, 0.2919], ["Sr", "4i", 0.4517, 0, 0.7088], ["Ti", "2a", 0, 0, 0], ["Ru", "4i", 0.333, 0, 0.9999], ["O", "4e", 0.25, 0.25, 0], ["O", "4i", 0.0525, 0, 0.3161], ["O", "4i", 0.2804, 0, 0.676], ["O", "4i", 0.3885, 0, 0.3234], ["O", "8j", 0.0829, 0.2486, 0.0002]], "relaxed_in": "r²SCAN", "starting_structure": "a guess, made by putting other elements into another crystal's structure, and relaxing or resizing it with learned potentials"}, "values": {"electron_mass_mₑ": 1.1, "electron_masses_by_direction_mₑ": {"along a": 0.75, "along b": 0.75, "normal to the ab plane": "over 50"}, "electron_density_of_states_mass_mₑ": 4.1, "effective_density_of_conduction_states_at_300_K_per_cm3": 2.1e+20, "distance_to_the_next_conduction_band_of_its_spin_eV": 0.23, "hole_mass_mₑ": 7.3, "hole_masses_by_direction_mₑ": {"along c": 2.8, "along b": 34, "normal to the bc plane": 43}, "hole_density_of_states_mass_mₑ": 6.7, "effective_density_of_valence_states_at_300_K_per_cm3": 4.3e+20, "distance_to_the_next_valence_band_of_its_spin_eV": 0.01}, "ground_state": {"method": "r²SCAN", "program": "dft", "energy_above_hull_meV_per_atom": 0, "magnetic_order": "antiferromagnetic"}, "notes_on_the_results": {"notes": ["Electrons: 0.75 mₑ along a, 0.75 along b and 250 normal to the ab plane, with a harmonic mean of 1.12. Their density-of-states mass, with all bands and valleys, is 4.07 mₑ. At the edge's own wavevector, the next band of its spin lies 0.44 eV higher. Among the states within 0.1 eV of the edge, that vertical distance falls to about 0.23 eV.", "The gap of these bands, 0.17 eV, is well under HSE06's, 1.03, but HSE06 can overstate the gaps of such compounds, so either may be the nearer.", "The real crystal may be a metal, without these band edges.", "The remaining notes are on the crystal's structure and ground state.", "In its magnetic order, a distortion strains the crystal by up to 0.2% and shifts atoms by up to 0.04 Å, which is averaged out in the structure that is given.", "Without a U, the gap in r²SCAN of a compound with moments on an open d shell can be several times too narrow.", "The ground state leaves out spin–orbit coupling, which is strong on Ru, and can change or remove the moments, and with them the order and any gap."]}, "run_times": {"this_property": ["r²SCAN single point with band energies, 9 runs (84 atoms, 72 k-points, spin-polarised): from 3.8 min (bands at 31 k-points) to 10 min (bands at 160 k-points) on 16 vCPUs (AMD EPYC), summing to 75 min.", "BoltzTraP2, band interpolation and Boltzmann transport (84 atoms, 18 bands, 512 irreducible k-points): 6 s on 4 vCPUs (Intel Xeon).", "Together these used 20 vCPU-hours."]}}